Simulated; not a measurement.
{"property": "nucleation of a metal on a surface: a small cluster, flat against heaped", "metal": "Ag", "atoms": 4, "substrate": "Si(111), with one H on each top Si atom", "series": ["Ag clusters on Si(111), with one H on each top Si atom, by the number of atoms", "Clusters of 4 atoms on Si(111), with one H on each top Si atom, by the metal", "Clusters of 4 Ag atoms, by the substrate"], "slab": "The slab was cut from the bulk crystal, with 3 bilayers and an H-capped back. The lowest bilayer and its H are held. Its cell has 72 atoms.", "method": "Plane-wave PAW DFT, with a dipole correction, a 2×2 k-mesh and 0.03 eV of Gaussian smearing, from which the energies are extrapolated to none. r²SCAN+rVV10 (cutoff 510 eV) chose the structures. PBEsol (510 eV) and rev-vdW-DF2 (510 eV) relaxed those again wherever they give a value, with no wider search. All are on r²SCAN+rVV10's lattice. HSE06+D3(BJ) (510 eV) gives single points on r²SCAN+rVV10's structures. In the DFT code each final energy had a search for lower electronic states with collinear spins, which doesn't try every magnetic order. There is no spin–orbit, zero-point or thermal term, and no vibrations were calculated. The free atom is in each method's lowest state, which needn't be the real atom's.", "search": "The learned potentials PET-MAD-S v1.6.0 and PET-OMat-S v1.0.0 (with D3) and a third one relaxed 466 random, grown and altered starts, and any that split or came within 4.3 Å of its periodic image was dropped. r²SCAN+rVV10 at 450 eV on a 1×1 k-mesh shifted off Γ began to relax 17 of their low structures, and went on with 9, of which 3 had the full settings. A potential also chose some of the relaxations' steps, but every structure here ends on DFT's own forces (at most 0.06 eV/Å, or 0.08 in the other relaxed methods).", "definitions": "A cluster is heaped if an atom sits on top of others, or stands over 1.2 Å above one and clearly further from the slab, so an upright one counts. Any other is called flat, and can be tilted, puckered or even three-dimensional. Either may be a saddle. One under which a bond of the slab has parted counts apart, as reacted. Reactions, alloying and defects weren't searched for. But for their difference, the energies are of the lower of flat and heaped, and a positive binding is a gain.", "known_errors": "This method missed our own marks against measurements. In r²SCAN+rVV10, dimers' binding on metals had a median error of 47% (0.09 eV; always guessing the measured median gives 34%), too strong in 6 of 14, with the right sign in 10 of 11 changes over 0.1 eV. Lone atoms' binding, nearly all on metals, had a median error of 26% (0.53 eV; always guessing the measured median gives 15%), too strong in 21 of 26, with the right sign in 48 of 62 changes over 0.1 eV. Whether the flat cluster of six is the lower gave the observed wetting in 50 of 59 pairs, and wrongly said 'wets' in 9 and 'does not wet' in 0, while guessing that metals alone are wetted gets 50. No nitride, silica or passivated face was among these. A search of twice the effort from another seed, on 25 random pairs of this sort, ended over 0.1 eV lower for 8 of 129 structures and as much higher for 1 (by at most 1.2 eV, or 11% of that one's binding against free atoms). It found 6 forms that the first hadn't, and missed 3. With a denser mesh (and a metal one layer thicker) or a wider sheet, the binding per atom of 12 clusters of four against free atoms moved by at most 0.09 eV (2%). Heaped less flat moved by at most 0.11 eV (10% of its mean size), but for one case whose new search missed the lowest heap, by 2.0 eV.", "doubts": ["Some of these results are doubtful; see the notes after them."], "energies_eV": {"binding per atom, against lone adatoms": {"r²SCAN+rVV10": 0.96, "PBEsol": 0.75, "rev-vdW-DF2": 0.96, "HSE06+D3(BJ)": 0.91}, "binding of the last atom, against a lone adatom": {"r²SCAN+rVV10": 1.39, "PBEsol": 1.03, "rev-vdW-DF2": 1.48}, "energy per atom over the bulk metal": {"r²SCAN+rVV10": 1.58, "PBEsol": 1.41, "rev-vdW-DF2": 1.34}, "binding per atom, against free atoms": {"r²SCAN+rVV10": 1.59, "PBEsol": 1.68, "rev-vdW-DF2": 1.43, "HSE06+D3(BJ)": 1.44}, "binding against two clusters, of 2 and 2 atoms": {"r²SCAN+rVV10": 1.27, "PBEsol": 1.14, "rev-vdW-DF2": 0.97, "HSE06+D3(BJ)": 1.05}}, "agreement_on_the_sign": {"binding per atom, against lone adatoms": "all 4 methods agree"}, "forms_not_found": {"flat": "Of the flat structures that r²SCAN+rVV10 followed, 7 became heaped."}, "reacted_over_the_lowest_intact_in_r²SCAN+rVV10_eV": -0.7, "structures_in_r²SCAN+rVV10": {"surface_cell_ang": [[11.53, 0.0], [-5.77, 9.99]], "heaped": {"shape": "planar", "raised_atoms": 1, "distances_between_neighbours_ang": [2.6, 2.67, 2.68, 2.71, 2.72], "each_atom's_nearest_in_the_slab_ang": ["H 1.97", "H 1.81, Si 2.66", "H 2.03", "H 2.79"], "heights_over_the_clean_slab's_highest_atom_but_H_ang": [2.88, 2.31, 3.04, 4.14], "largest_move_of_a_slab_atom_but_H_ang": 0.11, "bader_charge_e": 0.04, "atoms'_Hirshfeld_moments_muB": [0.0, 0.0, 0.0, 0.0], "moment_of_the_cell_muB": 0.0, "highest_filled_and_lowest_empty_level_on_the_mesh_from_the_vacuum_eV": [-4.25, -3.89], "binding_within_the_cluster_lifted_off_and_frozen_eV": 4.98, "binding_of_that_frozen_cluster_to_the_slab_eV": 1.38, "distance_to_its_periodic_image_ang": 7.8, "atoms_from_its_middle_ang": ["Ag 2.11 0.98 -0.21", "Ag -0.55 0.93 -0.78", "Ag -1.96 -1.27 -0.05", "Ag 0.40 -0.64 1.05"], "nearest_slab_atoms_ang": ["H -1.39 2.33 -1.59", "H 2.85 2.16 -1.60", "H -3.27 -1.39 -1.60", "Si -1.15 2.06 -3.12", "H 0.85 -1.46 -1.58", "Si 2.74 2.06 -3.13", "Si -1.16 -0.21 -3.75", "Si -3.13 -1.32 -3.11"]}, "reacted": {"shape": "planar", "distances_between_neighbours_ang": [2.6, 2.64, 2.7, 2.7, 2.86], "each_atom's_nearest_in_the_slab_ang": ["H 1.92, Si 2.70, Si 2.79, Si 2.90", "H 1.82, Si 2.44", "H 1.83", "H 3.74"], "heights_over_the_clean_slab's_highest_atom_but_H_ang": [1.94, 2.51, 5.01, 4.57], "slab_bonds_parted": {"H–Si": 1}, "largest_move_of_a_slab_atom_but_H_ang": 0.12, "bader_charge_e": 0.25, "atoms'_Hirshfeld_moments_muB": [0.0, 0.0, 0.0, 0.0], "moment_of_the_cell_muB": 0.0, "highest_filled_and_lowest_empty_level_on_the_mesh_from_the_vacuum_eV": [-4.46, -3.19], "distance_to_its_periodic_image_ang": 8.9, "atoms_from_its_middle_ang": ["Ag -1.02 1.25 -1.57", "Ag 0.52 -0.82 -1.00", "Ag 1.07 -1.26 1.50", "Ag -0.57 0.83 1.06"], "nearest_slab_atoms_ang": ["H 1.53 -2.03 -0.10", "H -1.85 2.92 -2.04", "Si 0.15 -0.51 -3.39", "Si -1.80 2.84 -3.60", "Si -1.76 0.57 -4.29", "H -3.68 -0.48 -2.02"]}}, "states_in_HSE06+D3(BJ)": {"heaped": {"moment_of_the_cell_muB": 0.0, "highest_filled_and_lowest_empty_level_on_the_mesh_from_the_vacuum_eV": [-4.24, -3.7]}, "clean slab": {"band_edges_from_the_vacuum_on_a_3x3_mesh_through_Gamma_eV": [-5.15, -3.44]}}, "lone_adatom": {"binding_against_the_free_atom_eV": {"r²SCAN+rVV10": 0.63, "PBEsol": 0.93, "rev-vdW-DF2": 0.47, "HSE06+D3(BJ)": 0.54}, "in_r²SCAN+rVV10": {"each_atom's_nearest_in_the_slab_ang": ["H 2.46, H 2.46, H 2.46, Si 2.79, Si 2.79, Si 2.79"], "heights_over_the_clean_slab's_highest_atom_but_H_ang": [1.65], "largest_move_of_a_slab_atom_but_H_ang": 0.05, "bader_charge_e": 0.11, "atoms'_Hirshfeld_moments_muB": [-0.4], "moment_of_the_cell_muB": -1.0, "highest_filled_and_lowest_empty_level_on_the_mesh_from_the_vacuum_eV": [-3.9, -3.76]}}, "free_atom's_unpaired_electrons": {"r²SCAN+rVV10": 1.0, "PBEsol": 1.0, "rev-vdW-DF2": 1.0, "HSE06+D3(BJ)": 1.0}, "bulk_metal_cohesive_energy_eV": {"r²SCAN+rVV10": 3.17, "PBEsol": 3.09, "rev-vdW-DF2": 2.77}, "clean_slab_in_r²SCAN+rVV10": {"band_edges_from_the_vacuum_on_a_3x3_mesh_through_Gamma_eV": [-4.92, -3.63]}, "other_runs": "Those of the lone adatom, the clean slab and the other references are in this pair's record of two atoms, and each smaller cluster's in its own.", "notes_on_the_results": {"doubts": ["With 4 Ag a reacted structure lies lower in r²SCAN+rVV10, so the intact ones that the energies use are only metastable."]}, "run_times": ["relaxations with a learned potential, and not DFT, 5 runs (76 atoms): 1 to 19 s each on one shared H100.", "search for a cluster's structures on the learned potential PET-MAD-S v1.6.0 (76 atoms): 280 s on 8 vCPUs (Intel Xeon).", "search for a cluster's structures on the learned potential PET-OMat-S v1.0.0 (76 atoms): 172 s on 8 vCPUs (Intel Xeon).", "r²SCAN+rVV10 points of a first look at a cluster, in the DFT code, 6 runs (76 atoms): 51 to 123 s each on 8 vCPUs (AMD EPYC, Intel Xeon).", "r²SCAN+rVV10 points of a first look at a cluster (first steps chosen on PET-MAD-S v1.6.0, corrected to them), in the DFT code, 4 runs (76 atoms): 64 to 97 s each on 8 vCPUs (AMD EPYC, Intel Xeon).", "r²SCAN+rVV10 points of a first look at a cluster (first steps chosen on PET-OMat-S v1.0.0, corrected to them), in the DFT code, 7 runs (76 atoms): 56 to 213 s each on 8 vCPUs (AMD EPYC, Intel Xeon).", "r²SCAN+rVV10 points that relax a cluster (first steps chosen on PET-MAD-S v1.6.0, corrected to them), in the DFT code (76 atoms): 34 s on 8 vCPUs (AMD EPYC).", "r²SCAN+rVV10 points that relax a cluster (first steps chosen on PET-OMat-S v1.0.0, corrected to them), in the DFT code, 5 runs (76 atoms): 30 to 107 s each on 8 vCPUs (AMD EPYC, Intel Xeon).", "r²SCAN+rVV10 points that relax a cluster, in the DFT code, 3 runs (76 atoms): 15 to 31 s each on 8 vCPUs (AMD EPYC).", "r²SCAN+rVV10 points that relax a cluster, with the search for lower states (first steps chosen on PET-OMat-S v1.0.0, corrected to them), in the DFT code (76 atoms): 282 s on 16 vCPUs (Intel Xeon).", "r²SCAN+rVV10 points that relax a cluster, with the search for lower states, in the DFT code, 2 runs (76 atoms): 292 to 380 s each on 16 vCPUs (Intel Xeon).", "PBEsol points that relax a cluster, with the search for lower states (first steps chosen on PET-OMat-S v1.0.0, corrected to them), in the DFT code (76 atoms): 213 s on 16 vCPUs (Intel Xeon).", "rev-vdW-DF2 points that relax a cluster, with the search for lower states (first steps chosen on PET-OMat-S v1.0.0, corrected to them), in the DFT code (76 atoms): 234 s on 16 vCPUs (Intel Xeon).", "HSE06+D3(BJ) single point of a cluster on its slab, with the search for lower states, in the DFT code (76 atoms): 1,079 s on 32 vCPUs (Intel Xeon).", "r²SCAN+rVV10 single points of a cluster lifted off its slab, with the search for lower states, in the DFT code (4 atoms): 109 s on 8 vCPUs (AMD EPYC 9755)."]}